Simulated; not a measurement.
{"formula": "FrAuNpTe3", "space_group": "Cmcm", "property": "Bader charges", "method": {"name": "r²SCAN+rVV10, with Bader's analysis of the density", "program": "our DFT code", "known_error": "In our tests on over 100 crystals, our DFT code's and VASP's mean charges of an element differed by 0.01 e in the median, and by about 0.3 e at most, in perchlorates, where our DFT code's match a calculation with all the electrons."}, "notes": ["Sites are numbered by element in the order of the structure's list, and are given only where an element's atoms differ by 0.05 e or more.", "A Bader charge is not an oxidation state: in a salt it's usually smaller, and in an alloy it also counts how the atoms share the space.", "Our own script averages the atoms' charges, and gives any maximum of the density on a bond between two like atoms of a non-metal or metalloid to those atoms.", "The values leave out spin–orbit coupling.", "The remaining notes are on the crystal's structure and ground state.", "Nearly all the compounds of Fr from which the hull is built are copies of like elements' compounds, so a missing competing phase is likelier than usual.", "A partly filled 5f shell has several states in r²SCAN, and a calculation can end in one that is up to 0.1 eV per atom above the lowest, with another gap and another ranking of the magnetic orders.", "The ground state's moments on neptunium are the spins alone, without the orbital moments that spin–orbit coupling brings. The real moments on neptunium, and their order, may be quite different, or they may vanish.", "With moments on an open 5f shell, the gap in r²SCAN+rVV10 was typically one to two thirds of HSE06's in our tests, both without spin–orbit coupling, which may narrow them.", "r²SCAN+rVV10 can choose the wrong magnetic order, or give one to a crystal that really has none."], "caution": "The crystal's structure or ground state is in some doubt; see the notes after the results.", "structure": {"cell": {"a": 4.414, "b": 17.074, "c": 11.415}, "sites": [["Fr", "4c", 0, 0.251, 0.25], ["Au", "4c", 0, 0.5379, 0.25], ["Np", "4a", 0, 0, 0], ["Te", "4c", 0, 0.938, 0.25], ["Te", "8f", 0, 0.3776, 0.5462]], "relaxed_in": "r²SCAN+rVV10", "starting_structure": "a guess, made by putting other elements into another crystal's structure, with its cell estimated from like compounds, by learned potentials and a fit to DFT's volumes"}, "values": {"mean_charges_e": {"Fr": 0.78, "Au": -0.39, "Np": 1.7, "Te": -0.7}, "charges_of_unlike_sites_e": {"Te1": -0.57, "Te2": -0.76}, "mean_basin_volumes_Å3": {"Fr": 42.4, "Au": 26.3, "Np": 21.8, "Te": 41.5}}, "ground_state": {"method": "r²SCAN+rVV10", "program": "our DFT code", "energy_above_hull_meV_per_atom": 0, "magnetic_order": "antiferromagnetic"}, "notes_on_the_results": {"notes": ["The remaining notes are on the crystal's structure and ground state.", "The ground state's band edges weren't searched for again with spin–orbit coupling, so its gap with that may be too wide."]}, "run_times": {"this_property": ["Our DFT code, r²SCAN+rVV10 single point with Bader charges, with its SCF unconverged (24 atoms, 96 k-points, spin-polarised): 14 min on 16 vCPUs (Intel Xeon).", "Our DFT code, r²SCAN+rVV10 single point with Bader charges (24 atoms, 96 k-points, spin-polarised): 13 min on 32 vCPUs (Intel Xeon).", "Together these used 11 vCPU-hours."]}}